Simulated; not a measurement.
{"material": "Cmcm Al₂TiO₅(010) on P-4m2 InGaP₂(100) [zincblende (110)]", "family": "junctions of semiconductors and insulators", "design": {"substrate": "InGaP2", "film": "Al2TiO5", "fit": 1}, "method": "One abrupt interface between two stoichiometric slabs in vacuum, at 0 K, with the film strained to the substrate. Indices are on the axes of each space group's standard setting. Each crystal was relaxed beforehand in r²SCAN+rVV10 in VASP. The learned potential PET-MAD ranked its faces and endings, and with D3 chose the arrangement, and but for magnetic metals and some other magnets set the film's thinning and inner displacements and each slab's far face, which DFT holds as they are. r²SCAN+rVV10 in our DFT code (PAW, 480 eV, dipole correction) relaxed up to 6 Å on each side of the interface, and the same atoms of each slab alone, for up to three pairs of endings. The values are those of the pair with the highest work of separation less the cost of its two cuts, which is the potential's less what the bare slabs gain in DFT. Band edges are those of the unstrained bulk crystals in HSE06, plus any spin–orbit shift from r²SCAN in VASP, lined up by the atoms' potentials in each slab's middle, and followed to the interface along any field there.", "check_against_measurements": {"summary": "The valence offsets were compared with published measurements on 103 pairs, whatever face was measured, and the conduction offsets on 40, many of them derived from measured gaps. They were 0.91 and 0.93 eV off (root mean square). Half of the valence offsets were within 0.38 eV, but 19 missed by over 1 eV, and the worst by 3.9 eV. Sorted afterwards, those with a face that is said to be made neutral by a partly filled plane, or with a warning of a field, did no better than predicting no change, and those with a gap of over 6 eV were about 1.2 eV off. The work and the dipole are unchecked. About a fifth of the library was added after this comparison: most of its magnets, ordered alloys and semimetals, every crystal of over 24 atoms, and those with Pr, Nd or a noble gas.", "properties": {"valence offset": {"bar": "missed, with a mean error in a change of 0.92 eV, against a bar of 0.35 and 1.76 for predicting no change", "least_change_taken_as_resolved": "0.95 eV"}, "conduction offset": {"bar": "missed, with a mean error in a change of 0.70 eV, against a bar of 0.35 and 1.42 for predicting no change", "least_change_taken_as_resolved": "0.95 eV"}}}, "known_limit": "Our DFT code often warns that a k-mesh, which is shifted off Γ, lacks the crystal's symmetry. For 107 bulk crystals with that warning, the HSE06 gaps were within 0.1 eV of VASP's. Its effect on the slabs is untested.", "warnings": ["Under this face, InGaP₂'s ordered cell has planes with unlike shares of In and Ga, where a random alloy's are alike. So its bare levels and the values belong to this ordering and ending, and needn't be the alloy's.", "InGaP₂ is a small ordered cell, which stands for a crystal whose mixed atoms are usually disordered. Its gap and band edges may differ from a random one's by a few tenths of an eV.", "Nothing tests how far the two crystals would react in time, or whether this interface could be grown. Other faces, endings or oxygen contents can give very different values."], "substrate": {"formula": "InGaP2", "space_group": "P-4m2", "lattice_lengths_A": [3.985, 3.985, 5.709], "face": "(100)", "cells_in_the_ending": 1, "outer_planes_before_relaxing": "InP, GaP at 2.0 Å", "on_the_relaxed_bare_face": "each element's outermost atom lies at a depth of 0.0 Å for P, 0.6 Å for In and 2.1 Å for Ga", "hse06_gap_eV": 1.78, "r2scan_rvv10_gap_without_spin_orbit_coupling_eV": 1.39, "spin_orbit_coupling_included": true, "bare_ionisation_energy_eV": 5.42, "bare_electron_affinity_eV": 3.63}, "film": {"formula": "Al2TiO5", "space_group": "Cmcm", "lattice_lengths_A": [3.59, 9.327, 9.641], "face": "(010)", "cells_in_the_ending": 1, "outer_planes_before_relaxing": "O₂, Al₂ at 0.9 Å, TiO₂ at 1.3 Å, O₂ at 1.9 Å", "on_the_relaxed_bare_face": "each element's outermost atom lies at a depth of 0.0 Å for O, 1.0 Å for Al and 1.1 Å for Ti", "note": "The lattice lengths are the unstrained crystal's, and the bare levels the strained film's.", "hse06_gap_eV": 4.72, "r2scan_rvv10_gap_without_spin_orbit_coupling_eV": 3.43, "spin_orbit_coupling_included": false, "bare_ionisation_energy_eV": 9.16, "bare_electron_affinity_eV": 4.44}, "fit": "2 cells of Al₂TiO₅(010) on 3 of InGaP₂(100), with [100] along [011], in 68.2 Å² and 200 atoms; the film is strained by +1.8% and −3.1% in the plane and +1.0% along its normal", "values": {"valence_offset_eV": -3.77, "conduction_offset_eV": -0.83, "work_of_separation_J_per_m2": 0.37, "shortest_distance_across_A": 2.25, "interface_dipole_eV": -0.03, "alignment": "staggered (type II), with the lower conduction edge in Al₂TiO₅ and the higher valence edge in InGaP₂"}, "standard_errors": {}, "definitions": {"valence_offset_eV": "The film's valence edge less the substrate's.", "conduction_offset_eV": "The film's conduction edge less the substrate's.", "work_of_separation_J_per_m2": "The energy to part the interface into two relaxed slabs, with the film still strained.", "shortest_distance_across_A": "The shortest distance between an atom of the substrate and one of the film.", "interface_dipole_eV": "How far joining raises the film's levels against the substrate's, from where a common vacuum level puts them."}, "search": ["the learned potential PET-MAD, with D3's dispersion, relaxed 32 placings of 2 pairs of endings, and has a work of separation of 0.55 J/m² for this one", "InGaP₂ ends, before relaxing and in one cell of its face, in InP, GaP at 2.0 Å", "Al₂TiO₅ ends, before relaxing and in one cell of its face, in O₂, Al₂ at 0.9 Å, TiO₂ at 1.3 Å, O₂ at 1.9 Å", "InGaP₂'s indices are on its ordered cell's axes, and its (100) is the (110) face of its parent zincblende"], "other_endings": ["in the same DFT with InGaP₂ ending in GaP, InP at 2.0 Å, which ranks 0.14 J/m² behind: valence offset −2.61 eV, conduction offset +0.33 eV, dipole +0.79 eV and work of separation 0.23 J/m², with a bare ionisation energy of 5.76 eV for InGaP₂ and O–P nearest across (its joined cell's furthest atom, of Ga, moved 0.55 Å; less sure, for a field in a slab and next to no gap in the joined cell)"], "bonding": "shortest distance across 2.25 Å (O–In, the film's atom first); contacts within 1.17 times their covalent radii and 0.7 Å of both atoms' shortest: O–In 2.9 per nm² at 2.25–2.32 Å", "structure": {"cell_A": [[3.985, 5.709, 0.0], [-7.969, 5.709, 0.0], [0.0, 0.0, 56.0]], "symbols": "Ga P In P Ga P In P Ga P In P Ga P In P Ga P In P Ga P In P Ga P In P Ga P In P Ga P In P Ga P In P Ga P In P Ga P In P Ga P In P Ga P In P Ga P In P Ga P In P Ga P In P Ga P In P O O Al Al Ti O O O O O O Ti Al Al O O O O Al Al Ti O O O O O O Ti Al Al O O O O Al Al Ti O O O O O O Ti Al Al O O O O Al Al Ti O O O O O O Ti Al Al O O O O Al Al Ti O O O O O O Ti Al Al O O O O Al Al Ti O O O O O O Ti Al Al O O O O Al Al Ti O O O O O O Ti Al Al O O O O Al Al Ti O O O O O O Ti Al Al O O", "substrate_atoms": 72, "positions_from_the_learned_potential_A": [[-2.0, 8.21, 7.7], [-3.99, 7.16, 7.01], [-3.98, 5.73, 9.15], [-1.99, 9.89, 9.32], [-1.99, 8.55, 11.3], [-3.98, 7.23, 11.23], [-3.98, 5.71, 13.25], [-1.99, 9.87, 13.25], [-1.99, 8.56, 15.25], [-3.98, 7.26, 15.25], [-3.98, 5.71, 17.24], [-1.99, 9.87, 17.24], [-1.99, 8.56, 19.23], [-3.98, 7.26, 19.23], [-3.98, 5.71, 21.22], [-1.99, 9.87, 21.22], [-1.99, 8.56, 23.22], [-3.98, 7.26, 23.22], [-3.97, 5.67, 25.14], [-2.0, 9.86, 25.22], [-1.96, 8.58, 27.21], [-3.96, 7.29, 27.12], [-4.12, 5.48, 28.74], [-2.01, 9.68, 29.3], [-5.98, 8.21, 7.7], [-0.0, 1.45, 7.01], [0.0, 0.02, 9.15], [1.99, 4.18, 9.32], [-5.97, 8.55, 11.3], [0.0, 1.52, 11.23], [0.0, 0.0, 13.25], [1.99, 4.16, 13.25], [1.99, 2.85, 15.25], [-0.0, 1.55, 15.25], [0.0, 0.0, 17.24], [1.99, 4.16, 17.24], [1.99, 2.85, 19.23], [-0.0, 1.55, 19.23], [0.0, 0.0, 21.22], [1.99, 4.16, 21.22], [1.99, 2.85, 23.22], [-0.0, 1.55, 23.22], [0.01, 0.02, 25.2], [1.99, 4.18, 25.22], [-5.95, 8.5, 27.14], [-0.02, 1.62, 27.19], [-7.79, 5.67, 28.98], [2.16, 4.15, 29.12], [-2.0, 2.5, 7.7], [-0.0, 7.16, 7.01], [0.0, 5.73, 9.15], [-1.99, 4.18, 9.32], [-1.99, 2.84, 11.3], [0.0, 7.23, 11.23], [0.0, 5.71, 13.25], [-1.99, 4.16, 13.25], [-1.99, 2.85, 15.25], [-0.0, 7.26, 15.25], [0.0, 5.71, 17.24], [-1.99, 4.16, 17.24], [-1.99, 2.85, 19.23], [-0.0, 7.26, 19.23], [0.0, 5.71, 21.22], [-1.99, 4.16, 21.22], [-1.99, 2.85, 23.22], [-0.0, 7.26, 23.22], [-0.03, 5.7, 25.19], [-2.0, 4.12, 25.22], [-2.08, 2.85, 27.23], [-0.03, 7.19, 27.25], [-0.06, 5.34, 28.93], [-2.19, 4.09, 29.24], [-3.44, 3.57, 48.98], [-5.74, 5.27, 48.99], [-6.91, 6.09, 47.95], [-2.26, 2.75, 47.94], [-2.6, 7.27, 47.96], [1.01, 6.83, 47.77], [-4.22, 10.58, 47.79], [1.38, 4.43, 47.17], [-1.6, 8.7, 46.97], [-3.09, 3.34, 46.41], [-6.09, 5.5, 46.42], [2.38, 5.85, 46.39], [-3.06, 9.75, 45.97], [-0.14, 7.65, 45.97], [1.29, 6.64, 45.14], [3.47, 5.06, 45.14], [-0.56, 7.94, 44.25], [-2.65, 9.46, 44.25], [-4.03, 10.44, 43.39], [0.82, 6.96, 43.39], [-1.6, 8.7, 42.97], [-0.07, 5.46, 42.91], [-5.13, 9.09, 42.91], [2.38, 5.85, 42.48], [-2.6, 7.27, 42.19], [-0.15, 7.66, 41.76], [-3.05, 9.74, 41.76], [1.39, 4.42, 41.7], [-4.16, 8.39, 41.28], [-1.04, 6.16, 41.28], [0.31, 5.16, 40.4], [2.46, 3.68, 40.4], [-3.52, 3.68, 39.57], [-5.66, 5.16, 39.57], [-7.01, 6.16, 38.68], [-2.17, 2.68, 38.68], [-2.6, 7.27, 38.27], [0.93, 6.89, 38.2], [-4.14, 10.52, 38.2], [1.38, 4.42, 37.77], [-1.6, 8.7, 37.48], [-3.14, 3.38, 37.05], [-6.04, 5.46, 37.05], [2.38, 5.85, 36.99], [-3.16, 9.82, 36.57], [-0.04, 7.59, 36.57], [1.34, 6.63, 35.71], [3.43, 5.06, 35.65], [-0.47, 7.96, 34.79], [-2.71, 9.43, 34.8], [-4.05, 10.43, 33.95], [0.92, 6.96, 34.04], [-1.58, 8.72, 33.55], [-0.05, 5.51, 33.54], [-5.2, 9.02, 33.35], [2.47, 5.75, 33.09], [-4.77, 4.56, 32.83], [-0.19, 7.83, 32.1], [-3.12, 9.68, 32.23], [1.29, 4.49, 32.28], [-4.35, 8.49, 31.81], [-1.01, 6.2, 32.1], [0.24, 5.39, 31.08], [2.33, 3.63, 30.77], [-1.44, 6.43, 48.98], [-3.75, 8.12, 48.99], [-4.92, 8.95, 47.95], [-0.27, 5.6, 47.94], [-4.59, 4.42, 47.96], [-0.98, 3.97, 47.77], [-6.22, 7.73, 47.79], [-0.62, 1.57, 47.17], [-3.59, 5.85, 46.97], [-1.1, 6.2, 46.41], [-4.1, 8.35, 46.42], [0.39, 2.99, 46.39], [-5.05, 6.89, 45.97], [-2.14, 4.8, 45.97], [-0.7, 3.78, 45.14], [1.48, 2.2, 45.14], [-2.55, 5.08, 44.25], [-4.64, 6.61, 44.25], [-6.02, 7.59, 43.39], [-1.17, 4.11, 43.39], [-3.6, 5.85, 42.97], [-2.06, 2.6, 42.91], [-7.13, 6.24, 42.91], [0.39, 2.99, 42.48], [-4.59, 4.42, 42.19], [-2.14, 4.81, 41.76], [-5.05, 6.89, 41.76], [-0.61, 1.57, 41.7], [-6.15, 5.54, 41.28], [-3.03, 3.3, 41.28], [-1.68, 2.31, 40.4], [0.46, 0.82, 40.4], [-1.53, 6.54, 39.57], [-3.67, 8.02, 39.57], [-5.02, 9.01, 38.68], [-0.17, 5.54, 38.68], [-4.59, 4.42, 38.27], [-1.06, 4.03, 38.2], [-6.13, 7.66, 38.2], [-0.61, 1.57, 37.77], [-3.6, 5.85, 37.48], [-1.15, 6.23, 37.05], [-4.05, 8.31, 37.05], [0.39, 2.99, 36.99], [-5.16, 6.96, 36.57], [-2.03, 4.73, 36.57], [-0.67, 3.75, 35.67], [1.44, 2.21, 35.71], [-2.55, 5.02, 34.81], [-4.67, 6.71, 34.74], [-6.14, 7.65, 34.05], [-1.18, 4.04, 33.97], [-3.59, 5.84, 33.56], [-2.02, 2.53, 33.41], [-6.99, 6.21, 33.43], [0.36, 3.0, 33.04], [-2.42, 7.16, 32.84], [-2.12, 4.73, 32.27], [-4.77, 6.8, 31.84], [-0.52, 1.46, 32.19], [-6.08, 5.51, 31.91], [-2.75, 3.11, 31.66], [-1.64, 1.91, 30.94], [-7.32, 6.41, 30.94]], "relaxed_positions_A": [[-2.0, 8.21, 7.7], [-3.99, 7.16, 7.01], [-3.98, 5.73, 9.15], [-1.99, 9.89, 9.32], [-1.99, 8.55, 11.3], [-3.98, 7.23, 11.23], [-3.98, 5.71, 13.25], [-1.99, 9.87, 13.25], [-1.99, 8.56, 15.25], [-3.98, 7.26, 15.25], [-3.98, 5.71, 17.24], [-1.99, 9.87, 17.24], [-1.99, 8.56, 19.23], [-3.98, 7.26, 19.23], [-3.98, 5.71, 21.22], [-1.99, 9.87, 21.22], [-1.99, 8.56, 23.22], [-3.98, 7.26, 23.22], [-3.98, 5.66, 25.16], [-2.03, 9.87, 25.23], [-2.02, 8.58, 27.25], [-4.06, 7.34, 27.08], [-4.23, 5.54, 28.74], [-2.07, 9.69, 29.37], [-5.98, 8.21, 7.7], [-0.0, 1.45, 7.01], [0.0, 0.02, 9.15], [1.99, 4.18, 9.32], [-5.97, 8.55, 11.3], [0.0, 1.52, 11.23], [0.0, 0.0, 13.25], [1.99, 4.16, 13.25], [1.99, 2.85, 15.25], [0.0, 1.55, 15.25], [0.0, 0.0, 17.24], [1.99, 4.16, 17.24], [1.99, 2.85, 19.23], [0.0, 1.55, 19.23], [0.0, 0.0, 21.22], [1.99, 4.16, 21.22], [1.99, 2.85, 23.22], [0.0, 1.55, 23.22], [-0.04, 0.04, 25.25], [1.94, 4.24, 25.05], [-6.06, 8.62, 26.93], [-0.05, 1.59, 27.27], [-8.0, 5.55, 29.1], [2.01, 3.98, 28.89], [-2.0, 2.5, 7.7], [-0.0, 7.16, 7.01], [0.0, 5.73, 9.15], [-1.99, 4.18, 9.32], [-1.99, 2.84, 11.3], [0.0, 7.23, 11.23], [0.0, 5.71, 13.25], [-1.99, 4.16, 13.25], [-1.99, 2.85, 15.25], [0.0, 7.26, 15.25], [0.0, 5.71, 17.24], [-1.99, 4.16, 17.24], [-1.99, 2.85, 19.23], [0.0, 7.26, 19.23], [0.0, 5.71, 21.22], [-1.99, 4.16, 21.22], [-1.99, 2.85, 23.22], [0.0, 7.26, 23.22], [-0.08, 5.74, 25.25], [-2.02, 4.1, 25.27], [-2.12, 2.82, 27.33], [-0.1, 7.19, 27.34], [-0.05, 5.25, 29.03], [-2.3, 4.14, 29.37], [-3.3, 3.56, 49.22], [-5.6, 5.25, 49.22], [-6.78, 6.08, 48.19], [-2.12, 2.73, 48.17], [-2.46, 7.26, 48.19], [1.15, 6.82, 48.01], [-4.08, 10.57, 48.02], [1.52, 4.41, 47.4], [-1.46, 8.69, 47.2], [-2.95, 3.33, 46.64], [-5.95, 5.48, 46.65], [2.52, 5.84, 46.62], [-2.92, 9.73, 46.2], [-0.0, 7.64, 46.2], [1.43, 6.62, 45.37], [3.61, 5.04, 45.37], [-0.42, 7.92, 44.48], [-2.51, 9.45, 44.48], [-3.89, 10.43, 43.62], [0.96, 6.95, 43.62], [-1.46, 8.69, 43.21], [0.07, 5.45, 43.15], [-4.99, 9.08, 43.14], [2.52, 5.84, 42.71], [-2.46, 7.26, 42.42], [-0.01, 7.65, 41.99], [-2.91, 9.73, 41.99], [1.52, 4.41, 41.93], [-4.02, 8.38, 41.52], [-0.9, 6.15, 41.52], [0.45, 5.15, 40.63], [2.6, 3.67, 40.63], [-3.38, 3.67, 39.8], [-5.52, 5.15, 39.8], [-6.87, 6.15, 38.91], [-2.03, 2.67, 38.91], [-2.46, 7.26, 38.5], [1.07, 6.87, 38.44], [-4.0, 10.51, 38.43], [1.52, 4.41, 38.0], [-1.46, 8.69, 37.72], [-3.0, 3.37, 37.28], [-5.9, 5.45, 37.29], [2.52, 5.84, 37.22], [-3.02, 9.8, 36.81], [0.1, 7.57, 36.81], [1.48, 6.61, 35.95], [3.59, 5.08, 35.93], [-0.33, 7.95, 35.05], [-2.52, 9.45, 35.09], [-3.91, 10.43, 34.22], [1.08, 6.93, 34.25], [-1.43, 8.71, 33.78], [0.01, 5.54, 33.78], [-4.97, 9.0, 33.83], [2.55, 5.8, 33.35], [-4.61, 4.55, 33.04], [-0.09, 7.84, 32.34], [-2.93, 9.66, 32.56], [1.44, 4.5, 32.41], [-4.2, 8.5, 32.23], [-0.89, 6.2, 32.3], [0.31, 5.39, 31.25], [2.61, 3.77, 31.36], [-1.3, 6.42, 49.22], [-3.61, 8.11, 49.22], [-4.78, 8.93, 48.19], [-0.13, 5.59, 48.17], [-4.45, 4.41, 48.19], [-0.84, 3.96, 48.01], [-6.08, 7.72, 48.02], [-0.48, 1.56, 47.4], [-3.46, 5.83, 47.2], [-0.96, 6.19, 46.64], [-3.96, 8.34, 46.65], [0.53, 2.98, 46.62], [-4.91, 6.88, 46.2], [-2.0, 4.79, 46.2], [-0.56, 3.77, 45.37], [1.62, 2.19, 45.37], [-2.41, 5.07, 44.48], [-4.5, 6.6, 44.48], [-5.88, 7.57, 43.62], [-1.03, 4.1, 43.62], [-3.46, 5.83, 43.21], [-1.92, 2.59, 43.15], [-6.99, 6.22, 43.14], [0.53, 2.98, 42.71], [-4.45, 4.41, 42.42], [-2.0, 4.79, 41.99], [-4.91, 6.87, 41.99], [-0.47, 1.55, 41.93], [-6.01, 5.52, 41.52], [-2.89, 3.29, 41.52], [-1.54, 2.29, 40.63], [0.6, 0.81, 40.63], [-1.39, 6.52, 39.8], [-3.53, 8.0, 39.8], [-4.88, 9.0, 38.91], [-0.03, 5.52, 38.91], [-4.45, 4.41, 38.5], [-0.92, 4.02, 38.44], [-5.99, 7.65, 38.43], [-0.47, 1.55, 38.0], [-3.46, 5.83, 37.72], [-1.01, 6.22, 37.28], [-3.91, 8.3, 37.29], [0.53, 2.98, 37.22], [-5.02, 6.95, 36.81], [-1.9, 4.72, 36.81], [-0.52, 3.74, 35.91], [1.55, 2.18, 35.96], [-2.42, 5.01, 35.07], [-4.54, 6.63, 35.04], [-5.99, 7.63, 34.26], [-1.04, 4.06, 34.17], [-3.47, 5.82, 33.79], [-1.9, 2.56, 33.65], [-6.89, 6.19, 33.71], [0.52, 2.99, 33.25], [-2.34, 7.18, 33.06], [-2.03, 4.75, 32.5], [-4.76, 6.84, 32.27], [-0.41, 1.47, 32.39], [-6.02, 5.51, 32.17], [-2.66, 3.16, 31.84], [-1.51, 1.99, 31.15], [-7.3, 6.3, 31.17]], "largest_force_eV_per_A": 0.058}, "run_times": ["structure search with the learned potential PET-MAD and D3 (200 atoms): 469 s on 16 vCPUs (Intel Xeon).", "r²SCAN+rVV10 potentials and edges of a bulk crystal in our DFT code, 2 runs (4 to 16 atoms): 5 to 7 s each on 16 vCPUs (AMD EPYC).", "HSE06 band edges of a bulk crystal in our DFT code, 2 runs (4 to 16 atoms): 8 to 11 s each on 16 vCPUs (AMD EPYC).", "r²SCAN+rVV10 relaxation of a slab in our DFT code, 5 runs (72 to 200 atoms): 53 to 950 s each on 16 vCPUs (AMD EPYC).", "r²SCAN+rVV10 single point of a slab in our DFT code, 5 runs (72 to 200 atoms): 44 to 238 s each on 16 vCPUs (AMD EPYC, Intel Xeon)."]}